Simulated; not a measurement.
{"material": "Fddd Ag₂SO₄(111) on R-3m CuAlO₂(01-12)", "family": "junctions of semiconductors and insulators", "design": {"substrate": "CuAlO2", "film": "Ag2SO4", "fit": 1}, "method": "One abrupt interface between two stoichiometric slabs in vacuum, at 0 K, with the film strained to the substrate. Indices are on the axes of each space group's standard setting. Each crystal was relaxed beforehand in r²SCAN+rVV10 in VASP. The learned potential PET-MAD ranked its faces and endings, and with D3 chose the arrangement, and but for magnetic metals and some other magnets set the film's thinning and inner displacements and each slab's far face, which DFT holds as they are. r²SCAN+rVV10 in our DFT code (PAW, 480 eV, dipole correction) relaxed up to 6 Å on each side of the interface, and the same atoms of each slab alone, for up to three pairs of endings. The values are those of the pair with the highest work of separation less the cost of its two cuts, which is the potential's less what the bare slabs gain in DFT. Band edges are those of the unstrained bulk crystals in HSE06, plus any spin–orbit shift from r²SCAN in VASP, lined up by the atoms' potentials in each slab's middle, and followed to the interface along any field there.", "check_against_measurements": {"summary": "The valence offsets were compared with published measurements on 103 pairs, whatever face was measured, and the conduction offsets on 40, many of them derived from measured gaps. They were 0.91 and 0.93 eV off (root mean square). Half of the valence offsets were within 0.38 eV, but 19 missed by over 1 eV, and the worst by 3.9 eV. Sorted afterwards, those with a face that is said to be made neutral by a partly filled plane, or with a warning of a field, did no better than predicting no change, and those with a gap of over 6 eV were about 1.2 eV off. The work and the dipole are unchecked. About a fifth of the library was added after this comparison: most of its magnets, ordered alloys and semimetals, every crystal of over 24 atoms, and those with Pr, Nd or a noble gas.", "properties": {"valence offset": {"bar": "missed, with a mean error in a change of 0.92 eV, against a bar of 0.35 and 1.76 for predicting no change", "least_change_taken_as_resolved": "0.95 eV"}, "conduction offset": {"bar": "missed, with a mean error in a change of 0.70 eV, against a bar of 0.35 and 1.42 for predicting no change", "least_change_taken_as_resolved": "0.95 eV"}}}, "known_limit": "Our DFT code often warns that a k-mesh, which is shifted off Γ, lacks the crystal's symmetry. For 107 bulk crystals with that warning, the HSE06 gaps were within 0.1 eV of VASP's. Its effect on the slabs is untested.", "warnings": ["Nothing tests how far the two crystals would react in time, or whether this interface could be grown. Other faces, endings or oxygen contents can give very different values."], "caution": "Some of these results are doubtful; see the notes after them.", "substrate": {"formula": "CuAlO2", "space_group": "R-3m", "lattice_lengths_A": [2.834, 2.834, 16.945], "face": "(01-12)", "cells_in_the_ending": 1, "outer_planes_before_relaxing": "O, CuAl at 0.5 Å, O at 1.0 Å, O at 2.4 Å", "on_the_relaxed_bare_face": "each element's outermost atom lies at a depth of 0.0 Å for O, 0.5 Å for Cu and 0.6 Å for Al", "hse06_gap_eV": 3.5, "r2scan_rvv10_gap_without_spin_orbit_coupling_eV": 2.24, "spin_orbit_coupling_included": true, "bare_ionisation_energy_eV": 5.93, "bare_electron_affinity_eV": 2.43}, "film": {"formula": "Ag2SO4", "space_group": "Fddd", "lattice_lengths_A": [5.774, 10.155, 12.617], "face": "(111)", "cells_in_the_ending": 1, "outer_planes_before_relaxing": "Ag, O₂ at 0.8 Å, AgO₂ at 1.3 Å, S at 1.5 Å", "on_the_relaxed_bare_face": "each element's outermost atom lies at a depth of 0.0 Å for Ag, 0.0 Å for O and 0.9 Å for S", "note": "The lattice lengths are the unstrained crystal's, and the bare levels the strained film's.", "hse06_gap_eV": 3.16, "r2scan_rvv10_gap_without_spin_orbit_coupling_eV": 1.77, "spin_orbit_coupling_included": true, "bare_ionisation_energy_eV": 6.61, "bare_electron_affinity_eV": 3.44}, "fit": "2 cells of Ag₂SO₄(111) on 5 of CuAlO₂(01-12), with [01-1] along [4-3-11], in 83.3 Å² and 272 atoms; the film is strained by +4.2% and +0.8% in the plane and −3.7% along its normal", "values": {"valence_offset_eV": -1.48, "conduction_offset_eV": -1.82, "work_of_separation_J_per_m2": 1.07, "shortest_distance_across_A": 1.95, "interface_dipole_eV": -0.81, "alignment": "staggered (type II), with the lower conduction edge in Ag₂SO₄ and the higher valence edge in CuAlO₂"}, "standard_errors": {}, "definitions": {"valence_offset_eV": "The film's valence edge less the substrate's.", "conduction_offset_eV": "The film's conduction edge less the substrate's.", "work_of_separation_J_per_m2": "The energy to part the interface into two relaxed slabs, with the film still strained.", "shortest_distance_across_A": "The shortest distance between an atom of the substrate and one of the film.", "interface_dipole_eV": "How far joining raises the film's levels against the substrate's, from where a common vacuum level puts them."}, "search": ["the learned potential PET-MAD, with D3's dispersion, relaxed 32 placings, and has a work of separation of 1.04 J/m² for this one", "CuAlO₂ ends, before relaxing and in one cell of its face, in O, CuAl at 0.5 Å, O at 1.0 Å, O at 2.4 Å", "Ag₂SO₄ ends, before relaxing and in one cell of its face, in Ag, O₂ at 0.8 Å, AgO₂ at 1.3 Å, S at 1.5 Å"], "other_endings": [], "bonding": "shortest distance across 1.95 Å (O–Al, the film's atom first); contacts within 1.17 times their covalent radii and 0.7 Å of both atoms' shortest: O–Al 4.8 per nm² at 1.95–2.04 Å, Ag–O 4.8 per nm² at 2.21–2.36 Å, Ag–Cu 4.8 per nm² at 2.53–3.04 Å", "structure": {"cell_A": [[-5.669, 5.881, 0.0], [-8.503, -5.881, 0.0], [0.0, 0.0, 50.4]], "symbols": "O Cu Al O O Cu Al O O Cu Al O O Cu Al O O Cu Al O O Cu Al O O Cu Al O O Cu Al O O Cu Al O O Cu Al O O Cu Al O O Cu Al O O Cu Al O O Cu Al O O Cu Al O O Cu Al O O Cu Al O O Cu Al O O Cu Al O O Cu Al O O Cu Al O O Cu Al O O Cu Al O O Cu Al O O Cu Al O O Cu Al O O Cu Al O O Cu Al O O Cu Al O O Cu Al O O Cu Al O O Cu Al O O Cu Al O O Cu Al O O Cu Al O O Cu Al O O Cu Al O O Cu Al O O Cu Al O O Cu Al O Ag O O Ag O O S S O O Ag O O Ag Ag O O Ag O O S S O O Ag O O Ag Ag O O Ag O O S S O O Ag O O Ag Ag O O Ag O O S S O O Ag O O Ag Ag O O Ag O O S S O O Ag O O Ag Ag O O Ag O O S S O O Ag O O Ag Ag O O Ag O O S S O O Ag O O Ag Ag O O Ag O O S S O O Ag O O Ag", "substrate_atoms": 160, "positions_from_the_learned_potential_A": [[-9.92, 2.82, 7.36], [-9.92, 1.03, 7.85], [-5.67, -2.09, 7.93], [-4.25, -0.79, 8.27], [-5.67, -2.34, 9.76], [-11.34, 1.75, 10.23], [-4.25, -1.17, 10.2], [-5.67, -0.03, 10.71], [-4.25, -1.63, 12.06], [-9.92, 2.47, 12.57], [-5.67, -0.47, 12.57], [-9.92, 0.68, 13.09], [-5.67, -0.94, 14.41], [-5.67, -2.73, 14.93], [-9.92, 0.21, 14.93], [-11.34, 1.36, 15.45], [-4.25, -0.26, 16.77], [-4.25, -2.05, 17.29], [-11.34, 0.89, 17.29], [-9.92, 2.04, 17.8], [-11.34, 0.42, 19.12], [-5.67, -1.37, 19.64], [-9.92, 1.57, 19.64], [-5.67, -3.15, 20.15], [-9.92, 1.13, 21.48], [-4.22, -0.66, 22.01], [-5.67, -3.57, 22.01], [-4.22, -2.45, 22.49], [-11.34, 1.86, 23.84], [-11.29, 0.05, 24.18], [-4.25, -2.84, 24.41], [-5.66, -1.68, 24.71], [-7.09, 2.82, 7.36], [-7.09, 1.03, 7.85], [-8.5, 3.79, 7.93], [-1.42, -0.79, 8.27], [-8.5, 3.54, 9.76], [-8.5, 1.75, 10.23], [-7.09, 4.71, 10.2], [-2.83, -0.03, 10.71], [-7.09, 4.25, 12.06], [-7.09, 2.47, 12.57], [-2.83, -0.47, 12.57], [-7.09, 0.68, 13.09], [-2.83, -0.94, 14.41], [-8.5, 3.15, 14.93], [-7.09, 0.21, 14.93], [-8.5, 1.36, 15.45], [-1.42, -0.26, 16.77], [-7.09, 3.83, 17.29], [-8.5, 0.89, 17.29], [-7.09, 2.04, 17.8], [-8.5, 0.42, 19.12], [-2.83, -1.37, 19.64], [-7.09, 1.57, 19.64], [-8.5, 2.73, 20.14], [-7.09, 1.12, 21.48], [-1.43, -0.64, 21.99], [-8.51, 2.27, 22.0], [-7.1, 3.44, 22.41], [-8.47, 1.84, 23.89], [-8.49, 0.03, 24.38], [-7.09, 3.12, 24.22], [-2.8, -1.78, 24.88], [-4.25, 2.82, 7.36], [-4.25, 1.03, 7.85], [-5.67, 3.79, 7.93], [-12.76, -0.79, 8.27], [-5.67, 3.54, 9.76], [-5.67, 1.75, 10.23], [-12.76, -1.17, 10.2], [-5.67, 5.85, 10.71], [-4.25, 4.25, 12.06], [-4.25, 2.47, 12.57], [-5.67, 5.41, 12.57], [-4.25, 0.68, 13.09], [-5.67, 4.94, 14.41], [-5.67, 3.15, 14.93], [-4.25, 0.21, 14.93], [-5.67, 1.36, 15.45], [-12.75, -0.26, 16.77], [-4.25, 3.83, 17.29], [-5.67, 0.89, 17.29], [-4.25, 2.04, 17.8], [-5.67, 0.42, 19.12], [-5.67, 4.51, 19.64], [-4.25, 1.57, 19.64], [-5.67, 2.73, 20.14], [-4.25, 1.12, 21.49], [-12.76, -0.66, 22.01], [-5.66, 2.29, 21.98], [-4.26, 3.43, 22.48], [-5.7, 1.87, 23.84], [-5.71, 0.04, 24.1], [-4.28, 3.05, 24.39], [-5.72, 4.14, 24.79], [-9.92, -3.06, 7.36], [-1.42, 1.03, 7.85], [-11.34, -2.09, 7.93], [-9.92, -0.79, 8.27], [-11.34, -2.34, 9.76], [-2.83, 1.75, 10.23], [-9.92, -1.17, 10.2], [-11.34, -0.03, 10.71], [-9.92, -1.63, 12.06], [-9.92, -3.42, 12.57], [-11.34, -0.47, 12.57], [-1.42, 0.68, 13.09], [-11.34, -0.94, 14.41], [-11.34, -2.73, 14.93], [-1.42, 0.21, 14.93], [-2.83, 1.36, 15.45], [-9.92, -0.26, 16.77], [-9.92, -2.05, 17.29], [-2.83, 0.89, 17.29], [-9.92, -3.84, 17.8], [-2.83, 0.42, 19.12], [-11.34, -1.37, 19.64], [-9.92, -4.31, 19.64], [-2.83, 2.73, 20.15], [-1.42, 1.13, 21.49], [-9.91, -0.65, 21.98], [-2.84, 2.28, 22.02], [-9.91, -2.44, 22.47], [-2.82, 1.86, 23.9], [-2.78, 0.03, 24.37], [-9.93, -2.76, 24.3], [-11.35, -1.69, 24.73], [-7.09, -3.06, 7.36], [-7.09, -4.85, 7.85], [-8.5, -2.09, 7.93], [-7.09, -0.79, 8.27], [-8.5, -2.34, 9.76], [-8.5, -4.13, 10.23], [-7.09, -1.17, 10.2], [-8.5, -0.03, 10.71], [-7.09, -1.63, 12.06], [-7.09, -3.42, 12.57], [-8.5, -0.47, 12.57], [-12.75, 0.68, 13.09], [-8.5, -0.94, 14.41], [-8.5, -2.73, 14.93], [-12.75, 0.21, 14.93], [-8.5, -4.52, 15.45], [-7.09, -0.26, 16.77], [-7.09, -2.05, 17.29], [-8.5, -4.99, 17.29], [-7.09, -3.84, 17.8], [-8.5, -5.46, 19.12], [-8.5, -1.37, 19.64], [-7.09, -4.31, 19.64], [-8.5, -3.15, 20.15], [-7.09, -4.76, 21.49], [-7.11, -0.66, 21.99], [-8.5, -3.61, 22.02], [-7.11, -2.45, 22.5], [-8.52, -4.02, 23.93], [-0.06, 0.05, 24.34], [-7.08, -2.83, 24.41], [-8.52, -1.76, 24.91], [-8.4, -1.26, 43.02], [-7.26, 0.8, 42.78], [-8.47, 2.92, 43.04], [-4.92, 1.15, 42.17], [-6.45, -2.32, 42.17], [-9.56, 0.95, 42.09], [-8.28, 1.72, 42.19], [-6.04, -1.85, 40.83], [-4.86, -0.94, 40.94], [-7.83, 2.15, 40.82], [-9.6, -1.11, 40.54], [-4.28, 2.85, 40.0], [-7.14, -1.08, 40.18], [-5.97, 1.17, 39.52], [-9.4, 2.15, 38.96], [-9.64, -1.37, 38.22], [-4.02, 0.58, 38.13], [-7.26, -1.37, 37.72], [-7.55, 1.31, 37.73], [-4.85, -1.61, 37.48], [-3.66, -0.71, 37.49], [-7.11, 1.59, 36.34], [-5.94, 2.5, 36.34], [-10.31, -0.42, 36.1], [-3.51, 2.25, 36.12], [-6.75, 0.3, 35.71], [-8.23, 2.24, 35.61], [-8.42, -1.33, 34.98], [-4.89, -0.28, 34.36], [-3.67, 2.03, 33.73], [-6.56, -1.9, 33.64], [-8.38, 2.03, 33.23], [-10.09, -1.17, 33.24], [-5.96, 1.79, 32.99], [-4.78, 2.69, 33.0], [-9.64, -0.89, 31.85], [-8.47, 0.02, 31.85], [-4.34, 2.98, 31.61], [-6.05, -0.23, 31.63], [-7.87, 3.7, 31.22], [-3.68, -0.21, 31.12], [-9.69, 2.05, 30.41], [-5.92, 3.02, 29.83], [-6.3, 0.59, 29.22], [-8.14, 2.11, 28.7], [-4.0, -0.93, 29.0], [-3.76, 2.1, 28.52], [-8.52, -0.3, 28.8], [-7.54, 0.77, 28.41], [-3.26, 1.96, 27.13], [-10.53, -3.14, 26.91], [-7.23, 0.69, 26.96], [-7.72, 3.94, 27.06], [-3.04, 0.53, 26.78], [-4.34, 2.47, 26.21], [-5.16, -0.36, 26.58], [-6.98, 4.62, 43.02], [-8.67, -5.08, 42.78], [-9.89, -2.96, 43.04], [-12.01, 1.15, 42.17], [-5.04, 3.56, 42.17], [-2.48, 0.95, 42.09], [-9.7, -4.16, 42.19], [-4.62, 4.03, 40.83], [-11.94, -0.94, 40.94], [-9.25, -3.73, 40.82], [-2.52, -1.11, 40.54], [-5.7, -3.03, 40.0], [-5.72, 4.8, 40.18], [-7.39, -4.71, 39.52], [-2.31, 2.15, 38.96], [-2.55, -1.37, 38.22], [-11.11, 0.58, 38.13], [-5.85, 4.51, 37.72], [-8.97, -4.57, 37.73], [-11.93, -1.61, 37.48], [-10.75, -0.71, 37.49], [-8.53, -4.29, 36.34], [-7.35, -3.38, 36.34], [-3.22, -0.42, 36.1], [-10.6, 2.25, 36.12], [-8.17, -5.58, 35.71], [-9.65, -3.64, 35.61], [-7.01, 4.56, 34.98], [-11.98, -0.28, 34.36], [-10.76, 2.03, 33.73], [-5.14, 3.98, 33.64], [-9.8, -3.85, 33.23], [-3.0, -1.17, 33.24], [-7.38, -4.09, 32.99], [-6.2, -3.19, 33.0], [-2.56, -0.89, 31.85], [-1.38, 0.02, 31.85], [-5.75, -2.9, 31.61], [-13.13, -0.23, 31.63], [-9.28, -2.18, 31.22], [-10.74, -0.24, 31.07], [-2.39, 2.03, 30.48], [-7.35, -2.55, 29.83], [-13.29, -0.69, 29.27], [-8.8, -4.44, 29.38], [-10.95, -1.3, 28.91], [-5.63, -2.36, 27.98], [-1.5, -0.63, 28.94], [-0.24, 0.13, 28.68], [-5.59, -3.58, 27.1], [-10.06, 2.35, 26.23], [-8.55, -5.59, 27.24], [-8.48, -1.93, 27.25], [-11.25, 1.12, 27.95], [-6.82, -3.54, 26.24], [-12.33, -0.67, 26.5]], "relaxed_positions_A": [[-9.92, 2.82, 7.36], [-9.92, 1.03, 7.85], [-5.67, -2.09, 7.93], [-4.25, -0.79, 8.27], [-5.67, -2.34, 9.76], [-11.34, 1.75, 10.23], [-4.25, -1.17, 10.2], [-5.67, -0.03, 10.71], [-4.25, -1.63, 12.06], [-9.92, 2.47, 12.57], [-5.67, -0.47, 12.57], [-9.92, 0.68, 13.09], [-5.67, -0.94, 14.41], [-5.67, -2.73, 14.93], [-9.92, 0.21, 14.93], [-11.34, 1.36, 15.45], [-4.25, -0.26, 16.77], [-4.25, -2.05, 17.29], [-11.34, 0.89, 17.29], [-9.92, 2.04, 17.8], [-11.34, 0.42, 19.12], [-5.67, -1.37, 19.64], [-9.92, 1.57, 19.64], [-5.67, -3.15, 20.16], [-9.93, 1.1, 21.49], [-4.24, -0.69, 21.97], [-5.68, -3.6, 22.01], [-4.23, -2.47, 22.51], [-11.33, 1.83, 23.86], [-11.3, 0.02, 24.15], [-4.27, -2.87, 24.4], [-5.67, -1.72, 24.74], [-7.09, 2.82, 7.36], [-7.09, 1.03, 7.85], [-8.5, 3.79, 7.93], [-1.42, -0.79, 8.27], [-8.5, 3.54, 9.76], [-8.5, 1.75, 10.23], [-7.09, 4.71, 10.2], [-2.83, -0.03, 10.71], [-7.09, 4.25, 12.06], [-7.09, 2.47, 12.57], [-2.83, -0.47, 12.57], [-7.09, 0.68, 13.09], [-2.83, -0.94, 14.41], [-8.5, 3.15, 14.93], [-7.09, 0.21, 14.93], [-8.5, 1.36, 15.45], [-1.42, -0.26, 16.77], [-7.09, 3.83, 17.29], [-8.5, 0.89, 17.29], [-7.09, 2.04, 17.8], [-8.5, 0.42, 19.12], [-2.83, -1.37, 19.64], [-7.09, 1.57, 19.64], [-8.51, 2.72, 20.15], [-7.1, 1.1, 21.48], [-1.43, -0.67, 21.96], [-8.53, 2.25, 21.99], [-7.11, 3.42, 22.42], [-8.49, 1.82, 23.91], [-8.51, -0.01, 24.32], [-7.09, 3.08, 24.21], [-2.81, -1.79, 24.87], [-4.25, 2.82, 7.36], [-4.25, 1.03, 7.85], [-5.67, 3.79, 7.93], [-12.76, -0.79, 8.27], [-5.67, 3.54, 9.76], [-5.67, 1.75, 10.23], [-12.76, -1.17, 10.2], [-5.67, 5.85, 10.71], [-4.25, 4.25, 12.06], [-4.25, 2.47, 12.57], [-5.67, 5.41, 12.57], [-4.25, 0.68, 13.09], [-5.67, 4.94, 14.41], [-5.67, 3.15, 14.93], [-4.25, 0.21, 14.93], [-5.67, 1.36, 15.45], [-12.75, -0.26, 16.77], [-4.25, 3.83, 17.29], [-5.67, 0.89, 17.29], [-4.25, 2.04, 17.8], [-5.67, 0.42, 19.12], [-5.67, 4.51, 19.64], [-4.25, 1.57, 19.64], [-5.67, 2.73, 20.15], [-4.26, 1.1, 21.48], [-12.78, -0.68, 21.98], [-5.67, 2.26, 21.98], [-4.28, 3.41, 22.49], [-5.72, 1.83, 23.85], [-5.74, 0.0, 24.09], [-4.29, 3.02, 24.37], [-5.74, 4.09, 24.84], [-9.92, -3.06, 7.36], [-1.42, 1.03, 7.85], [-11.34, -2.09, 7.93], [-9.92, -0.79, 8.27], [-11.34, -2.34, 9.76], [-2.83, 1.75, 10.23], [-9.92, -1.17, 10.2], [-11.34, -0.03, 10.71], [-9.92, -1.63, 12.06], [-9.92, -3.42, 12.57], [-11.34, -0.47, 12.57], [-1.42, 0.68, 13.09], [-11.34, -0.94, 14.41], [-11.34, -2.73, 14.93], [-1.42, 0.21, 14.93], [-2.83, 1.36, 15.45], [-9.92, -0.26, 16.77], [-9.92, -2.05, 17.29], [-2.83, 0.89, 17.29], [-9.92, -3.84, 17.8], [-2.83, 0.42, 19.12], [-11.34, -1.37, 19.64], [-9.92, -4.31, 19.64], [-2.84, 2.73, 20.16], [-1.42, 1.12, 21.49], [-9.91, -0.69, 21.98], [-2.84, 2.27, 22.01], [-9.92, -2.48, 22.52], [-2.87, 1.81, 23.87], [-2.85, -0.01, 24.29], [-9.96, -2.88, 24.4], [-11.37, -1.72, 24.72], [-7.09, -3.06, 7.36], [-7.09, -4.85, 7.85], [-8.5, -2.09, 7.93], [-7.09, -0.79, 8.27], [-8.5, -2.34, 9.76], [-8.5, -4.13, 10.23], [-7.09, -1.17, 10.2], [-8.5, -0.03, 10.71], [-7.09, -1.63, 12.06], [-7.09, -3.42, 12.57], [-8.5, -0.47, 12.57], [-12.75, 0.68, 13.09], [-8.5, -0.94, 14.41], [-8.5, -2.73, 14.93], [-12.75, 0.21, 14.93], [-8.5, -4.52, 15.45], [-7.09, -0.26, 16.77], [-7.09, -2.05, 17.29], [-8.5, -4.99, 17.29], [-7.09, -3.84, 17.8], [-8.5, -5.46, 19.12], [-8.5, -1.37, 19.64], [-7.09, -4.31, 19.64], [-8.51, -3.15, 20.16], [-7.09, -4.77, 21.5], [-7.12, -0.69, 21.97], [-8.51, -3.62, 22.03], [-7.11, -2.47, 22.52], [-8.52, -4.07, 23.94], [-0.05, -0.01, 24.33], [-7.09, -2.86, 24.4], [-8.53, -1.79, 24.88], [-8.33, -1.28, 43.04], [-7.19, 0.79, 42.81], [-8.41, 2.91, 43.06], [-4.86, 1.14, 42.19], [-6.39, -2.34, 42.2], [-9.5, 0.94, 42.12], [-8.22, 1.71, 42.22], [-5.97, -1.86, 40.86], [-4.79, -0.96, 40.97], [-7.77, 2.13, 40.85], [-9.54, -1.12, 40.57], [-4.22, 2.84, 40.02], [-7.08, -1.1, 40.2], [-5.9, 1.16, 39.54], [-9.33, 2.14, 38.99], [-9.57, -1.38, 38.25], [-3.96, 0.57, 38.16], [-7.2, -1.38, 37.74], [-7.49, 1.3, 37.76], [-4.78, -1.62, 37.51], [-3.6, -0.72, 37.51], [-7.04, 1.58, 36.37], [-5.87, 2.49, 36.37], [-10.24, -0.43, 36.12], [-3.45, 2.24, 36.15], [-6.68, 0.29, 35.73], [-8.16, 2.23, 35.64], [-8.36, -1.34, 35.01], [-4.82, -0.29, 34.39], [-3.6, 2.02, 33.76], [-6.49, -1.91, 33.67], [-8.31, 2.02, 33.25], [-10.02, -1.18, 33.27], [-5.9, 1.78, 33.02], [-4.71, 2.68, 33.02], [-9.58, -0.9, 31.88], [-8.4, 0.01, 31.88], [-4.27, 2.97, 31.63], [-5.98, -0.24, 31.66], [-7.8, 3.69, 31.24], [-3.61, -0.23, 31.14], [-9.66, 2.06, 30.42], [-5.82, 3.05, 29.83], [-6.11, 0.68, 29.33], [-8.07, 2.04, 28.84], [-3.92, -1.17, 29.04], [-3.09, 2.92, 28.29], [-8.24, -0.39, 28.88], [-7.35, 0.78, 28.5], [-3.01, 2.1, 27.06], [-10.24, -3.48, 26.33], [-7.04, 0.75, 27.07], [-7.64, 4.23, 26.92], [-3.05, 0.68, 27.44], [-4.2, 2.39, 26.21], [-4.95, -0.3, 26.48], [-6.92, 4.6, 43.04], [-8.61, -5.09, 42.81], [-9.82, -2.97, 43.06], [-11.94, 1.14, 42.19], [-4.97, 3.55, 42.2], [-2.41, 0.94, 42.12], [-9.64, -4.17, 42.22], [-4.55, 4.02, 40.86], [-11.88, -0.96, 40.97], [-9.18, -3.75, 40.85], [-2.45, -1.12, 40.57], [-5.63, -3.04, 40.02], [-5.66, 4.79, 40.2], [-7.32, -4.72, 39.54], [-2.25, 2.14, 38.99], [-2.49, -1.38, 38.25], [-11.04, 0.57, 38.16], [-5.78, 4.5, 37.74], [-8.91, -4.58, 37.76], [-11.87, -1.62, 37.51], [-10.68, -0.72, 37.51], [-8.46, -4.3, 36.37], [-7.29, -3.39, 36.37], [-3.15, -0.43, 36.12], [-10.53, 2.24, 36.15], [-8.1, -5.59, 35.73], [-9.58, -3.65, 35.64], [-6.94, 4.54, 35.01], [-11.91, -0.29, 34.39], [-10.69, 2.02, 33.76], [-5.08, 3.97, 33.67], [-9.73, -3.86, 33.25], [-2.94, -1.18, 33.27], [-7.31, -4.1, 33.02], [-6.13, -3.2, 33.02], [-2.49, -0.9, 31.88], [-1.32, 0.01, 31.88], [-5.69, -2.91, 31.63], [-13.07, -0.24, 31.66], [-9.22, -2.19, 31.24], [-10.68, -0.24, 31.13], [-2.45, 2.0, 30.48], [-7.38, -2.66, 29.73], [-13.18, -0.59, 29.37], [-8.92, -4.48, 29.39], [-10.75, -0.91, 28.81], [-5.67, -2.23, 27.97], [-1.36, -0.82, 28.98], [-0.19, 0.08, 28.74], [-5.62, -3.49, 27.13], [-10.07, 2.38, 26.28], [-8.49, -5.64, 27.3], [-8.64, -1.65, 27.09], [-11.27, 1.26, 28.07], [-6.85, -3.52, 26.3], [-12.29, -0.59, 26.44]], "largest_force_eV_per_A": 0.043}, "notes_on_the_results": {"warnings": ["The joined cell has rearranged, moving an atom of O in Ag₂SO₄ by 1.7 Å, and another search could end elsewhere."]}, "run_times": ["structure search with the learned potential PET-MAD and D3 (272 atoms): 1,301 s on 16 vCPUs (AMD EPYC).", "r²SCAN+rVV10 potentials and edges of a bulk crystal in our DFT code, 2 runs (4 to 14 atoms): 5 to 7 s each on 16 vCPUs (AMD EPYC).", "HSE06 band edges of a bulk crystal in our DFT code, 2 runs (4 to 14 atoms): 6 to 24 s each on 16 vCPUs (AMD EPYC).", "r²SCAN+rVV10 relaxation of a slab in our DFT code, 3 runs (112 to 272 atoms): 99 to 1,502 s each on 16 vCPUs (AMD EPYC, Intel Xeon).", "r²SCAN+rVV10 single point of a slab in our DFT code, 3 runs (112 to 272 atoms): 60 to 529 s each on 16 vCPUs (AMD EPYC, Intel Xeon)."]}